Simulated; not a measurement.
{"series": "Adsorption of AcOH on bare Al₂O₃", "what_changes": "its form and face", "about": "These values are gathered from the members' own records, and the series may have further members that aren't given here. A pair of members is compared in the methods that have both. The methods disagree on it if two put it in opposite orders, each by more than any stated margin, and it's otherwise too close to tell if one is within that margin. Signs are counted likewise. A percentage is null where the mean size is within the margin. Agreement between methods doesn't show that they're right.", "quantities": [{"quantity": "adsorption energy, in eV", "methods_and_checks": ["Plane-wave PAW DFT, with one adsorbate in a periodic slab's cell. A learned potential proposed the poses, r²SCAN+rVV10 relaxed the best, and the other functionals took its lowest structure, which they relaxed again on metals and left as it was elsewhere, so another form may be lower in them. Each value is for the lowest structure found in which the adsorbate stays whole, counted from the clean slab and the free adsorbate, and is negative for binding. A member that reacted in every start, or in effect in its lowest structure, is missing. Reactions weren't searched for and no barrier was calculated, so a member with no remark on a lower product may be only metastable too. Members can also differ in their cell, as each one's coverage shows, and unlike surfaces in their slab's thickness and in how fully they're ended."], "members": [{"member": "bare α-Al₂O₃(0001)", "note": "0.7 per nm²; O bonded to the surface's Al at 1.87 Å; the search also met a lower product of a reaction, at -2.42 eV in r²SCAN+rVV10", "r²SCAN+rVV10": -1.71, "rev-vdW-DF2": -1.51, "RPBE-D3": -1.43, "HSE06-D3": -1.73, "ωB97M-V": -1.69}, {"member": "bare α-Al₂O₃(1-102)", "note": "0.8 per nm²; O bonded to the surface's Al at 1.85 Å; the search also met a lower product of a reaction, at -3.14 eV in r²SCAN+rVV10", "r²SCAN+rVV10": -2.04, "rev-vdW-DF2": -1.79, "RPBE-D3": -1.51, "HSE06-D3": -1.92, "ωB97M-V": -2.04}, {"member": "bare amorphous Al₂O₃", "note": "0.9 per nm²; O bonded to the surface's Al at 1.89 Å, hydrogen-bonded; the search also met a lower product of a reaction, at -2.47 eV in r²SCAN+rVV10; its class is unchecked against measurements. ", "r²SCAN+rVV10": -1.95, "rev-vdW-DF2": -1.76, "RPBE-D3": -1.53, "HSE06-D3": -1.87, "ωB97M-V": -1.87}], "agreement": {"margin": 0.05, "all methods": {"on_each_member's_sign": {"agree": 3, "disagree": 0}, "on_each_pair's_order": {"agree": 2, "disagree": 0, "too_close_to_tell": 1}}, "rev-vdW-DF2 against r²SCAN+rVV10": {"on_each_member's_sign": {"agree": 3, "disagree": 0}, "on_each_pair's_order": {"agree": 2, "disagree": 0, "too_close_to_tell": 1}, "mean_difference": 0.213, "mean_absolute_difference_as_percent_of_the_mean_size": 11.2, "mean_absolute_difference_in_changes_between_members_as_percent_of_their_mean_size": 18.2}, "RPBE-D3 against r²SCAN+rVV10": {"on_each_member's_sign": {"agree": 3, "disagree": 0}, "on_each_pair's_order": {"agree": 2, "disagree": 0, "too_close_to_tell": 1}, "mean_difference": 0.41, "mean_absolute_difference_as_percent_of_the_mean_size": 21.6, "mean_absolute_difference_in_changes_between_members_as_percent_of_their_mean_size": 75.8}, "HSE06-D3 against r²SCAN+rVV10": {"on_each_member's_sign": {"agree": 3, "disagree": 0}, "on_each_pair's_order": {"agree": 2, "disagree": 0, "too_close_to_tell": 1}, "mean_difference": 0.06, "mean_absolute_difference_as_percent_of_the_mean_size": 3.9, "mean_absolute_difference_in_changes_between_members_as_percent_of_their_mean_size": 42.4}, "ωB97M-V against r²SCAN+rVV10": {"on_each_member's_sign": {"agree": 3, "disagree": 0}, "on_each_pair's_order": {"agree": 3, "disagree": 0}, "mean_difference": 0.0333, "mean_absolute_difference_as_percent_of_the_mean_size": 1.8, "mean_absolute_difference_in_changes_between_members_as_percent_of_their_mean_size": 24.2}}}]}